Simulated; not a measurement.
{"property": "nucleation of a metal on a surface: a small cluster, flat against heaped", "metal": "Cu", "atoms": 6, "substrate": "4H-SiC(0001), with one H on each top Si atom", "series": ["Cu clusters on 4H-SiC(0001), with one H on each top Si atom, by the number of atoms", "Clusters of 6 atoms on 4H-SiC(0001), with one H on each top Si atom, by the metal", "Clusters of 6 Cu atoms, by the substrate"], "slab": "The slab was cut from the bulk crystal, with 4 bilayers and an H-capped back. The lowest bilayer and its H are held. Its cell has 120 atoms. It ends on a hexagonally stacked bilayer, which is one of this polytype's two sorts of terrace.", "method": "Plane-wave PAW DFT, with a dipole correction, a 2×2 k-mesh and 0.03 eV of Gaussian smearing, from which the energies are extrapolated to none. r²SCAN+rVV10 (cutoff 510 eV) chose the structures. PBEsol (510 eV) and rev-vdW-DF2 (510 eV) relaxed those again wherever they give a value, with no wider search. All are on r²SCAN+rVV10's lattice. HSE06+D3(BJ) (510 eV) gives single points on r²SCAN+rVV10's structures. In the DFT code each final energy had a search for lower electronic states with collinear spins, which doesn't try every magnetic order. There is no spin–orbit, zero-point or thermal term, and no vibrations were calculated. The free atom is in each method's lowest state, which needn't be the real atom's.", "search": "The learned potentials PET-MAD-S v1.6.0 and PET-OMat-S v1.0.0 (with D3) and a third one relaxed 546 random, grown and altered starts, and any that split or came within 4.3 Å of its periodic image was dropped. r²SCAN+rVV10 at 450 eV on a 1×1 k-mesh shifted off Γ began to relax 23 of their low structures, and went on with 9, of which 5 had the full settings. A potential also chose some of the relaxations' steps, but every structure here ends on DFT's own forces (at most 0.06 eV/Å, or 0.08 in the other relaxed methods). In PBEsol the lone adatom is a lower one, at another site or spin than the one that is printed, from a separate search for its diffusion in the same cell. The clusters had no such search, so that is left out of the agreement on the binding's sign.", "definitions": "A cluster is heaped if an atom sits on top of others, or stands over 1.2 Å above one and clearly further from the slab, so an upright one counts. Any other is called flat, and can be tilted, puckered or even three-dimensional. Either may be a saddle. One under which a bond of the slab has parted counts apart, as reacted. Reactions, alloying and defects weren't searched for. But for their difference, the energies are of the lower of flat and heaped, and a positive binding is a gain.", "known_errors": "This method missed our own marks against measurements. In r²SCAN+rVV10, dimers' binding on metals had a median error of 47% (0.09 eV; always guessing the measured median gives 34%), too strong in 6 of 14, with the right sign in 10 of 11 changes over 0.1 eV. Lone atoms' binding, nearly all on metals, had a median error of 26% (0.53 eV; always guessing the measured median gives 15%), too strong in 21 of 26, with the right sign in 48 of 62 changes over 0.1 eV. Whether the flat cluster of six is the lower gave the observed wetting in 50 of 59 pairs, and wrongly said 'wets' in 9 and 'does not wet' in 0, while guessing that metals alone are wetted gets 50. No nitride, silica or passivated face was among these. A search of twice the effort from another seed, on 25 random pairs of this sort, ended over 0.1 eV lower for 8 of 129 structures and as much higher for 1 (by at most 1.2 eV, or 11% of that one's binding against free atoms). It found 6 forms that the first hadn't, and missed 3. With a denser mesh (and a metal one layer thicker) or a wider sheet, the binding per atom of 12 clusters of four against free atoms moved by at most 0.09 eV (2%). Heaped less flat moved by at most 0.11 eV (10% of its mean size), but for one case whose new search missed the lowest heap, by 2.0 eV.", "doubts": ["Some of these results are doubtful; see the notes after them."], "energies_eV": {"heaped less flat, for the whole cluster (positive if flat is lower)": {"r²SCAN+rVV10": -0.2, "PBEsol": 0.08, "rev-vdW-DF2": -0.62, "HSE06+D3(BJ)": -0.3}, "binding per atom, against lone adatoms": {"r²SCAN+rVV10": 1.6, "PBEsol": 1.25, "rev-vdW-DF2": 1.54, "HSE06+D3(BJ)": 1.5}, "binding of the last atom, against a lone adatom": {"r²SCAN+rVV10": 2.36, "rev-vdW-DF2": 2.36}, "energy per atom over the bulk metal": {"r²SCAN+rVV10": 1.79, "PBEsol": 1.63, "rev-vdW-DF2": 1.55}, "binding per atom, against free atoms": {"r²SCAN+rVV10": 2.35, "PBEsol": 2.44, "rev-vdW-DF2": 2.05, "HSE06+D3(BJ)": 1.96}, "binding against two clusters, of 4 and 2 atoms": {"r²SCAN+rVV10": 2.49, "PBEsol": 2.28, "rev-vdW-DF2": 2.09, "HSE06+D3(BJ)": 2.2}, "binding against two clusters, of 3 and 3 atoms": {"r²SCAN+rVV10": 2.7, "PBEsol": 2.68, "rev-vdW-DF2": 2.57}}, "agreement_on_the_sign": {"heaped less flat, for the whole cluster (positive if flat is lower)": "the methods disagree", "binding per atom, against lone adatoms": "all 3 methods agree"}, "reacted_over_the_lowest_intact_in_r²SCAN+rVV10_eV": -1.52, "structures_in_r²SCAN+rVV10": {"surface_cell_ang": [[10.65, 0.0], [-5.33, 9.22]], "flat": {"shape": "planar", "raised_atoms": 0, "distances_between_neighbours_ang": [2.34, 2.34, 2.34, 2.34, 2.34, 2.34, 2.35, 2.35, 2.35], "each_atom's_nearest_in_the_slab_ang": ["H 1.59, Si 2.39", "H 1.62, Si 2.41", "H 1.62, Si 2.40", "H 1.62, Si 2.40", "H 1.59, Si 2.39", "H 1.59, Si 2.39"], "heights_over_the_clean_slab's_highest_atom_but_H_ang": [2.2, 2.47, 2.47, 2.47, 2.2, 2.2], "largest_move_of_a_slab_atom_but_H_ang": 0.18, "bader_charge_e": 0.02, "atoms'_Hirshfeld_moments_muB": [0.0, 0.0, 0.0, 0.0, 0.0, 0.0], "moment_of_the_cell_muB": 0.0, "highest_filled_and_lowest_empty_level_on_the_mesh_from_the_vacuum_eV": [-4.56, -3.4], "binding_within_the_cluster_lifted_off_and_frozen_eV": 12.3, "binding_of_that_frozen_cluster_to_the_slab_eV": 1.58, "distance_to_its_periodic_image_ang": 6.6, "atoms_from_its_middle_ang": ["Cu 2.69 0.00 -0.13", "Cu 0.68 1.18 0.13", "Cu 0.68 -1.17 0.13", "Cu -1.36 0.00 0.13", "Cu -1.34 -2.33 -0.13", "Cu -1.35 2.33 -0.13"], "nearest_slab_atoms_ang": ["H -2.05 3.57 -0.85", "H 4.11 0.01 -0.85", "H -2.06 -3.56 -0.85", "H 1.32 -2.29 -0.85", "H -2.64 0.00 -0.85", "H 1.32 2.29 -0.85", "Si -1.79 -3.10 -2.35", "Si -1.79 3.10 -2.35", "Si 3.58 0.00 -2.35", "Si -1.84 0.00 -2.22", "Si 0.92 -1.59 -2.22", "Si 0.92 1.60 -2.22", "C -2.66 1.55 -2.94", "C 2.68 -1.53 -2.94", "C -0.01 -3.08 -2.94", "C -2.66 -1.55 -2.94", "C 2.68 1.54 -2.94", "C -0.01 3.09 -2.94", "C 0.00 0.00 -2.77", "H -4.48 1.56 -0.86", "H 3.59 -3.10 -0.86", "H 0.89 -4.66 -0.86", "H -4.48 -1.55 -0.86", "H 3.59 3.10 -0.86", "H 0.89 4.66 -0.86"]}, "heaped": {"shape": "three-dimensional", "raised_atoms": 1, "distances_between_neighbours_ang": [2.28, 2.3, 2.3, 2.33, 2.33, 2.42, 2.42, 2.42, 2.43, 2.43], "each_atom's_nearest_in_the_slab_ang": ["H 2.45", "H 1.59, Si 2.56", "H 1.59, Si 2.56", "H 1.80", "H 1.80", "H 2.47, H 2.76, H 2.76"], "heights_over_the_clean_slab's_highest_atom_but_H_ang": [3.84, 2.47, 2.47, 2.8, 2.8, 3.53], "largest_move_of_a_slab_atom_but_H_ang": 0.05, "bader_charge_e": 0.15, "atoms'_Hirshfeld_moments_muB": [0.0, 0.0, 0.0, 0.0, 0.0, 0.0], "moment_of_the_cell_muB": 0.0, "highest_filled_and_lowest_empty_level_on_the_mesh_from_the_vacuum_eV": [-4.76, -4.13], "binding_within_the_cluster_lifted_off_and_frozen_eV": 12.26, "binding_of_that_frozen_cluster_to_the_slab_eV": 1.81, "distance_to_its_periodic_image_ang": 6.8, "atoms_from_its_middle_ang": ["Cu 0.11 -0.19 0.85", "Cu -0.24 -2.00 -0.51", "Cu 1.86 -0.79 -0.51", "Cu -1.97 -0.33 -0.19", "Cu 1.28 1.54 -0.18", "Cu -1.02 1.77 0.55"], "nearest_slab_atoms_ang": ["H -0.24 -3.25 -1.49", "H 2.94 -1.42 -1.49", "H -2.97 -1.15 -1.45", "H 2.48 2.00 -1.45", "H -0.30 0.52 -1.45", "Si -0.21 -2.74 -2.97", "Si 2.48 -1.18 -2.97", "H -2.87 1.91 -1.49", "H -0.22 3.44 -1.49", "Si -2.89 -1.16 -2.98", "Si 2.45 1.92 -2.98", "C -1.10 -1.18 -3.55", "C 1.58 0.36 -3.55", "Si -0.22 0.38 -2.95"]}, "reacted": {"shape": "three-dimensional", "distances_between_neighbours_ang": [2.33, 2.36, 2.36, 2.36, 2.38, 2.38, 2.39, 2.39, 2.39, 2.39, 2.4, 2.41], "each_atom's_nearest_in_the_slab_ang": ["Si 2.21", "H 1.65", "H 1.66", "H 1.65", "H 1.66", "H 2.88, H 3.24"], "heights_over_the_clean_slab's_highest_atom_but_H_ang": [2.32, 4.37, 2.8, 4.38, 2.77, 3.98], "slab_bonds_parted": {"H–Si": 1}, "largest_move_of_a_slab_atom_but_H_ang": 0.12, "bader_charge_e": 0.37, "atoms'_Hirshfeld_moments_muB": [0.0, 0.0, 0.0, 0.0, 0.0, 0.0], "moment_of_the_cell_muB": 0.0, "highest_filled_and_lowest_empty_level_on_the_mesh_from_the_vacuum_eV": [-4.98, -3.32], "distance_to_its_periodic_image_ang": 6.6, "atoms_from_its_middle_ang": ["Cu 0.02 -0.55 -1.12", "Cu -1.14 -0.94 0.94", "Cu 2.01 0.67 -0.64", "Cu 1.18 -0.87 0.95", "Cu -2.04 0.55 -0.66", "Cu -0.03 1.14 0.54"], "nearest_slab_atoms_ang": ["H 0.05 -1.99 1.39", "H -2.84 1.20 -1.96", "H 2.89 1.17 -1.96", "Si 0.03 -0.51 -3.32", "H 0.03 2.62 -1.94", "Si -2.64 1.07 -3.49", "H -2.65 -2.04 -1.95", "Si 2.70 1.06 -3.49", "H 2.73 -2.01 -1.94", "H 0.01 -3.56 -1.94"]}}, "states_in_HSE06+D3(BJ)": {"flat": {"moment_of_the_cell_muB": 0.0, "highest_filled_and_lowest_empty_level_on_the_mesh_from_the_vacuum_eV": [-4.69, -3.09]}, "heaped": {"moment_of_the_cell_muB": 0.0, "highest_filled_and_lowest_empty_level_on_the_mesh_from_the_vacuum_eV": [-4.88, -3.93]}, "clean slab": {"band_edges_from_the_vacuum_on_a_3x3_mesh_through_Gamma_eV": [-6.5, -3.08]}}, "lone_adatom": {"binding_against_the_free_atom_eV": {"PBEsol": 1.19, "rev-vdW-DF2": 0.5}, "in_r²SCAN+rVV10": {"each_atom's_nearest_in_the_slab_ang": ["H 1.85, H 1.85, H 1.85"], "heights_over_the_clean_slab's_highest_atom_but_H_ang": [2.26], "largest_move_of_a_slab_atom_but_H_ang": 0.01, "bader_charge_e": 0.08, "atoms'_Hirshfeld_moments_muB": [0.6], "moment_of_the_cell_muB": 1.0, "highest_filled_and_lowest_empty_level_on_the_mesh_from_the_vacuum_eV": [-3.99, -3.72]}}, "free_atom's_unpaired_electrons": {"r²SCAN+rVV10": 1.0, "PBEsol": 1.0, "rev-vdW-DF2": 1.0, "HSE06+D3(BJ)": 1.0}, "bulk_metal_cohesive_energy_eV": {"r²SCAN+rVV10": 4.14, "PBEsol": 4.08, "rev-vdW-DF2": 3.6}, "clean_slab_in_r²SCAN+rVV10": {"band_edges_from_the_vacuum_on_a_3x3_mesh_through_Gamma_eV": [-6.13, -3.29]}, "other_runs": "Those of the lone adatom, the clean slab and the other references are in this pair's record of two atoms, and each smaller cluster's in its own.", "notes_on_the_results": {"doubts": ["With 2, 3, 4, 5 and 6 Cu a reacted structure lies lower in r²SCAN+rVV10, so the intact ones that the energies use are only metastable.", "The program questioned the state or energy of the flat cluster of 5 in rev-vdW-DF2 (unconfirmed_state)."]}, "run_times": ["relaxations with a learned potential, and not DFT, 5 runs (126 atoms): 2 to 28 s each on one shared H100.", "search for a cluster's structures on the learned potential PET-MAD-S v1.6.0 (126 atoms): 820 s on 8 vCPUs (AMD EPYC).", "search for a cluster's structures on the learned potential PET-OMat-S v1.0.0 (126 atoms): 1,063 s on 8 vCPUs (AMD EPYC).", "r²SCAN+rVV10 points of a first look at a cluster, in the DFT code, 11 runs (126 atoms): 64 to 122 s each on 8 vCPUs (AMD EPYC, Intel Xeon).", "r²SCAN+rVV10 points of a first look at a cluster (first steps chosen on PET-MAD-S v1.6.0, corrected to them), in the DFT code, 6 runs (126 atoms): 76 to 339 s each on 8 vCPUs (AMD EPYC, Intel Xeon).", "r²SCAN+rVV10 points of a first look at a cluster (first steps chosen on PET-OMat-S v1.0.0, corrected to them), in the DFT code, 6 runs (126 atoms): 83 to 168 s each on 8 vCPUs (AMD EPYC, Intel Xeon).", "r²SCAN+rVV10 points that relax a cluster (first steps chosen on PET-OMat-S v1.0.0, corrected to them), in the DFT code, 3 runs (126 atoms): 25 to 96 s each on 8 vCPUs (AMD EPYC, Intel Xeon).", "r²SCAN+rVV10 points that relax a cluster, in the DFT code, 4 runs (126 atoms): 60 to 185 s each on 8 vCPUs (AMD EPYC, Intel Xeon).", "r²SCAN+rVV10 points that relax a cluster (first steps chosen on PET-MAD-S v1.6.0, corrected to them), in the DFT code, 2 runs (126 atoms): 115 to 144 s each on 8 vCPUs (AMD EPYC, Intel Xeon).", "r²SCAN+rVV10 points that relax a cluster, with the search for lower states (first steps chosen on PET-OMat-S v1.0.0, corrected to them), in the DFT code, 2 runs (126 atoms): 275 to 338 s each on 16 vCPUs (AMD EPYC).", "r²SCAN+rVV10 points that relax a cluster, with the search for lower states (first steps chosen on PET-MAD-S v1.6.0, corrected to them), in the DFT code, 2 runs (126 atoms): 224 to 333 s each on 16 vCPUs (AMD EPYC).", "r²SCAN+rVV10 points that relax a cluster, with the search for lower states, in the DFT code (126 atoms): 376 s on 16 vCPUs (Intel Xeon).", "PBEsol points that relax a cluster, with the search for lower states (first steps chosen on PET-OMat-S v1.0.0, corrected to them), in the DFT code (126 atoms): 187 s on 16 vCPUs (AMD EPYC).", "rev-vdW-DF2 points that relax a cluster, with the search for lower states (first steps chosen on PET-OMat-S v1.0.0, corrected to them), in the DFT code (126 atoms): 280 s on 16 vCPUs (AMD EPYC).", "HSE06+D3(BJ) single point of a cluster on its slab, with the search for lower states, in the DFT code, 2 runs (126 atoms): 41 to 44 s each on one H200.", "r²SCAN+rVV10 single points of a cluster lifted off its slab, with the search for lower states, in the DFT code, 2 runs (6 atoms): 49 to 57 s each on 8 vCPUs (AMD EPYC).", "PBEsol points that relax a cluster, with the search for lower states (first steps chosen on PET-MAD-S v1.6.0, corrected to them), in the DFT code (126 atoms): 120 s on 16 vCPUs (AMD EPYC).", "rev-vdW-DF2 points that relax a cluster, with the search for lower states (first steps chosen on PET-MAD-S v1.6.0, corrected to them), in the DFT code (126 atoms): 186 s on 16 vCPUs (AMD EPYC)."]}